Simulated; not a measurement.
{"series": "Adsorption of H2S and the thiols, RSH, on bare monoclinic HfO₂(-111), beyond DFT", "what_changes": "the group R", "about": "These values are gathered from the members' own records, and the series may have further members that aren't given here. A pair of members is compared in the methods that have both. The methods disagree on it if two put it in opposite orders, each by more than any stated margin, and it's otherwise too close to tell if one is within that margin. Signs are counted likewise. A percentage is null where the mean size is within the margin. Agreement between methods doesn't show that they're right.", "quantities": [{"quantity": "adsorption energy, in eV", "methods_and_checks": ["Plane-wave PAW DFT, with one adsorbate in a periodic slab's cell. A learned potential proposed the poses, r²SCAN+rVV10 relaxed the best, and the other functionals took its lowest structure, which they relaxed again on metals and left as it was elsewhere, so another form may be lower in them. Each value is for the lowest structure found in which the adsorbate stays whole, counted from the clean slab and the free adsorbate, and is negative for binding. A member that reacted in every start, or in effect in its lowest structure, is missing. Reactions weren't searched for and no barrier was calculated, so a member with no remark on a lower product may be only metastable too. Members can also differ in their cell, as each one's coverage shows, and unlike surfaces in their slab's thickness and in how fully they're ended. The methods beyond DFT are single points on r²SCAN+rVV10's structures. The RPA takes the whole slab and PBEsol's orbitals, and rSE adds renormalised single excitations. A CCSD(T)-corrected value is RPA+rSE's on the slab, or failing that r²SCAN+rVV10's, plus CCSD(T)'s difference from it on a capped cluster."], "members": [{"member": "H2S", "note": "0.8 per nm²; S bonded to the surface's Hf at 2.80 Å, hydrogen-bonded; the search also met a lower product of a reaction, at -1.61 eV in r²SCAN+rVV10; in r²SCAN+rVV10 its class is unchecked against measurements; in RPA+rSE its class is unchecked against measurements", "RPA+rSE": -0.89, "RPA": -0.73, "r²SCAN+rVV10": -0.9, "rev-vdW-DF2": -0.8, "RPBE-D3": -0.73, "HSE06-D3": -0.94, "ωB97M-V": -0.85}, {"member": "EtSH", "note": "0.8 per nm²; S bonded to the surface's Hf at 2.78 Å, hydrogen-bonded; the search also met a lower product of a reaction, at -1.69 eV in r²SCAN+rVV10; in r²SCAN+rVV10 its class is unchecked against measurements; in RPA+rSE its class is unchecked against measurements", "RPA+rSE": -1.19, "RPA": -0.96, "r²SCAN+rVV10": -1.18, "rev-vdW-DF2": -1.03, "RPBE-D3": -1.0, "HSE06-D3": -1.25, "ωB97M-V": -1.15}], "agreement": {"margin": 0.05, "all methods": {"on_each_member's_sign": {"agree": 2, "disagree": 0}, "on_each_pair's_order": {"agree": 1, "disagree": 0}}, "RPA against RPA+rSE": {"on_each_member's_sign": {"agree": 2, "disagree": 0}, "on_each_pair's_order": {"agree": 1, "disagree": 0}, "mean_difference": 0.195, "mean_absolute_difference_as_percent_of_the_mean_size": 18.8, "mean_absolute_difference_in_changes_between_members_as_percent_of_their_mean_size": 23.3}, "r²SCAN+rVV10 against RPA+rSE": {"on_each_member's_sign": {"agree": 2, "disagree": 0}, "on_each_pair's_order": {"agree": 1, "disagree": 0}, "mean_difference": 0.0, "mean_absolute_difference_as_percent_of_the_mean_size": 1.0, "mean_absolute_difference_in_changes_between_members_as_percent_of_their_mean_size": 6.7}, "rev-vdW-DF2 against RPA+rSE": {"on_each_member's_sign": {"agree": 2, "disagree": 0}, "on_each_pair's_order": {"agree": 1, "disagree": 0}, "mean_difference": 0.125, "mean_absolute_difference_as_percent_of_the_mean_size": 12.0, "mean_absolute_difference_in_changes_between_members_as_percent_of_their_mean_size": 23.3}, "RPBE-D3 against RPA+rSE": {"on_each_member's_sign": {"agree": 2, "disagree": 0}, "on_each_pair's_order": {"agree": 1, "disagree": 0}, "mean_difference": 0.175, "mean_absolute_difference_as_percent_of_the_mean_size": 16.8, "mean_absolute_difference_in_changes_between_members_as_percent_of_their_mean_size": 10.0}, "HSE06-D3 against RPA+rSE": {"on_each_member's_sign": {"agree": 2, "disagree": 0}, "on_each_pair's_order": {"agree": 1, "disagree": 0}, "mean_difference": -0.055, "mean_absolute_difference_as_percent_of_the_mean_size": 5.3, "mean_absolute_difference_in_changes_between_members_as_percent_of_their_mean_size": 3.3}, "ωB97M-V against RPA+rSE": {"on_each_member's_sign": {"agree": 2, "disagree": 0}, "on_each_pair's_order": {"agree": 1, "disagree": 0}, "mean_difference": 0.04, "mean_absolute_difference_as_percent_of_the_mean_size": 3.8, "mean_absolute_difference_in_changes_between_members_as_percent_of_their_mean_size": 0.0}}}]}